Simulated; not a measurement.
{"material": "P-4m2 CdZnTe₂(001) [zincblende (100)] on C2/m As₂Te₃(201)", "family": "junctions of semiconductors and insulators", "design": {"substrate": "As2Te3", "film": "CdZnTe2", "fit": 1}, "method": "One abrupt interface between two stoichiometric slabs in vacuum, at 0 K, with the film strained to the substrate. Indices are on the axes of each space group's standard setting. Each crystal was relaxed beforehand in r²SCAN+rVV10 in VASP. The learned potential PET-MAD ranked its faces and endings, and with D3 chose the arrangement, and but for magnetic metals and some other magnets set the film's thinning and inner displacements and each slab's far face, which DFT holds as they are. r²SCAN+rVV10 in our DFT code (PAW, 480 eV, dipole correction) relaxed up to 6 Å on each side of the interface, and the same atoms of each slab alone, for up to three pairs of endings. The values are those of the pair with the highest work of separation less the cost of its two cuts, which is the potential's less what the bare slabs gain in DFT. Band edges are those of the unstrained bulk crystals in HSE06, plus any spin–orbit shift from r²SCAN in VASP, lined up by the atoms' potentials in each slab's middle, and followed to the interface along any field there.", "check_against_measurements": {"summary": "The valence offsets were compared with published measurements on 103 pairs, whatever face was measured, and the conduction offsets on 40, many of them derived from measured gaps. They were 0.91 and 0.93 eV off (root mean square). Half of the valence offsets were within 0.38 eV, but 19 missed by over 1 eV, and the worst by 3.9 eV. Sorted afterwards, those with a face that is said to be made neutral by a partly filled plane, or with a warning of a field, did no better than predicting no change, and those with a gap of over 6 eV were about 1.2 eV off. The work and the dipole are unchecked. About a fifth of the library was added after this comparison: most of its magnets, ordered alloys and semimetals, every crystal of over 24 atoms, and those with Pr, Nd or a noble gas.", "properties": {"valence offset": {"bar": "missed, with a mean error in a change of 0.92 eV, against a bar of 0.35 and 1.76 for predicting no change", "least_change_taken_as_resolved": "0.95 eV"}, "conduction offset": {"bar": "missed, with a mean error in a change of 0.70 eV, against a bar of 0.35 and 1.42 for predicting no change", "least_change_taken_as_resolved": "0.95 eV"}}}, "warnings": ["Spin–orbit coupling may close or invert As₂Te₃'s gap, which these edges don't allow for, so they may be out by a few tenths of an eV.", "Under this face, CdZnTe₂'s ordered cell has planes with unlike shares of Cd and Zn, where a random alloy's are alike. So its bare levels and the values belong to this ordering and ending, and needn't be the alloy's.", "CdZnTe₂ is a small ordered cell, which stands for a crystal whose mixed atoms are usually disordered. Its gap and band edges may differ from a random one's by a few tenths of an eV.", "Nothing tests how far the two crystals would react in time, or whether this interface could be grown. Other faces, endings or oxygen contents can give very different values."], "caution": "Some of these results are doubtful; see the notes after them.", "substrate": {"formula": "As2Te3", "space_group": "C2/m", "lattice_lengths_A": [14.653, 4.022, 10.022], "face": "(201)", "cells_in_the_ending": 1, "outer_planes_before_relaxing": "Te, Te at 0.6 Å, AsTe at 1.3 Å, As at 1.9 Å", "on_the_relaxed_bare_face": "each element's outermost atom lies at a depth of 0.0 Å for Te and 1.4 Å for As", "hse06_gap_eV": 0.67, "r2scan_rvv10_gap_without_spin_orbit_coupling_eV": 0.57, "spin_orbit_coupling_included": true, "bare_ionisation_energy_eV": 4.98, "bare_electron_affinity_eV": 4.31}, "film": {"formula": "CdZnTe2", "space_group": "P-4m2", "lattice_lengths_A": [4.431, 4.431, 6.381], "face": "(001)", "cells_in_the_ending": 2, "outer_planes_before_relaxing": "Zn, Te₂ at 1.5 Å", "on_the_relaxed_bare_face": "each element's outermost atom lies at a depth of 0.0 Å for Te, 0.0 Å for Zn and 1.8 Å for Cd", "note": "The lattice lengths are the unstrained crystal's, and the bare levels the strained film's.", "hse06_gap_eV": 1.53, "r2scan_rvv10_gap_without_spin_orbit_coupling_eV": 1.36, "spin_orbit_coupling_included": true, "bare_ionisation_energy_eV": 5.18, "bare_electron_affinity_eV": 3.65}, "fit": "8 cells of CdZnTe₂(001) on 3 of As₂Te₃(201), with [110] along [010], in 155.4 Å² and 248 atoms; the film is strained by +2.8% and −3.7% in the plane and +0.7% along its normal", "values": {"valence_offset_eV": 0.28, "conduction_offset_eV": 1.14, "work_of_separation_J_per_m2": 0.23, "shortest_distance_across_A": 2.74, "interface_dipole_eV": 0.48, "alignment": "staggered (type II), with the lower conduction edge in As₂Te₃ and the higher valence edge in CdZnTe₂"}, "standard_errors": {}, "definitions": {"valence_offset_eV": "The film's valence edge less the substrate's.", "conduction_offset_eV": "The film's conduction edge less the substrate's.", "work_of_separation_J_per_m2": "The energy to part the interface into two relaxed slabs, with the film still strained.", "shortest_distance_across_A": "The shortest distance between an atom of the substrate and one of the film.", "interface_dipole_eV": "How far joining raises the film's levels against the substrate's, from where a common vacuum level puts them."}, "search": ["the learned potential PET-MAD, with D3's dispersion, relaxed 32 placings, and has a work of separation of 0.25 J/m² for this one", "As₂Te₃ ends, before relaxing and in one cell of its face, in Te, Te at 0.6 Å, AsTe at 1.3 Å, As at 1.9 Å", "CdZnTe₂(001) is made neutral by a partly filled outer plane, and ends, before relaxing and in 2 cells of its face, in Zn, Te₂ at 1.5 Å", "CdZnTe₂'s indices are on its ordered cell's axes, and its (001) is the (100) face of its parent zincblende"], "other_endings": [], "bonding": "shortest distance across 2.74 Å (Zn–Te, the film's atom first); contacts within 1.17 times their covalent radii and 0.7 Å of both atoms' shortest: Zn–Te 1.3 per nm² at 2.74–2.79 Å", "structure": {"cell_A": [[-12.065, 0.0, 0.0], [-6.032, -12.884, 0.0], [0.0, 0.0, 60.48]], "symbols": "Te Te As Te As As Te As Te Te Te Te As Te As As Te As Te Te Te Te As Te As As Te As Te Te Te Te As Te As As Te As Te Te Te Te As Te As As Te As Te Te Te Te As Te As As Te As Te Te Te Te As Te As As Te As Te Te Te Te As Te As As Te As Te Te Te Te As Te As As Te As Te Te Te Te As Te As As Te As Te Te Te Te As Te As As Te As Te Te Te Te As Te As As Te As Te Te Zn Te Te Cd Cd Te Te Zn Zn Te Te Cd Cd Te Te Zn Zn Te Te Cd Cd Te Te Zn Zn Te Te Cd Cd Te Te Zn Zn Te Te Cd Cd Te Te Zn Zn Te Te Cd Cd Te Te Zn Zn Te Te Cd Cd Te Te Zn Zn Te Te Cd Cd Te Te Zn Zn Te Te Cd Cd Te Te Zn Zn Te Te Cd Cd Te Te Zn Zn Te Te Cd Cd Te Te Zn Zn Te Te Cd Cd Te Te Zn Zn Te Te Cd Cd Te Te Zn Zn Te Te Cd Cd Te Te Zn Zn Te Te Cd Cd Te Te Zn Zn Te Te Cd Cd Te Te Zn", "substrate_atoms": 120, "positions_from_the_learned_potential_A": [[-14.07, -12.17, 6.66], [-12.06, -8.79, 7.22], [-12.05, -1.55, 7.97], [-14.08, -5.15, 7.92], [-12.07, -11.18, 8.51], [-14.08, -8.05, 9.1], [-2.0, -1.14, 9.71], [-12.06, -4.76, 9.7], [-14.07, -10.43, 10.4], [-12.06, -7.06, 10.99], [-2.01, -3.83, 12.31], [-12.06, -0.46, 12.95], [-14.08, -6.16, 13.55], [-12.06, -9.83, 13.69], [-12.06, -2.9, 14.23], [-12.06, -12.61, 14.8], [-12.06, -5.69, 15.34], [-14.08, -9.36, 15.48], [-2.01, -2.17, 16.08], [-14.08, -11.69, 16.72], [-12.06, -8.46, 17.99], [-14.08, -5.09, 18.63], [-12.06, -10.79, 19.23], [-12.06, -1.57, 19.37], [-14.08, -7.53, 19.91], [-12.06, -4.36, 20.48], [-14.08, -10.32, 21.02], [-2.01, -1.1, 21.17], [-12.06, -6.8, 21.76], [-2.01, -3.43, 22.4], [-12.04, -0.24, 23.75], [-12.09, -9.74, 24.25], [-12.04, -2.51, 25.06], [-14.15, -6.06, 25.0], [-12.08, -12.14, 25.6], [-14.08, -8.96, 26.16], [-2.0, -2.08, 26.84], [-12.1, -5.58, 26.69], [-14.04, -11.33, 27.47], [-12.02, -7.84, 27.99], [-10.05, -12.17, 6.66], [-8.04, -8.79, 7.22], [-8.03, -1.55, 7.97], [-10.06, -5.15, 7.92], [-8.04, -11.18, 8.51], [-10.06, -8.05, 9.1], [-10.04, -1.14, 9.71], [-8.04, -4.76, 9.7], [-10.05, -10.43, 10.4], [-8.04, -7.06, 10.99], [-10.05, -3.83, 12.31], [-8.04, -0.46, 12.95], [-10.05, -6.16, 13.55], [-8.04, -9.83, 13.69], [-8.04, -2.9, 14.23], [-8.04, -12.61, 14.8], [-8.04, -5.69, 15.34], [-10.05, -9.36, 15.48], [-10.05, -2.17, 16.08], [-10.05, -11.69, 16.72], [-8.04, -8.46, 17.99], [-10.05, -5.09, 18.63], [-8.04, -10.79, 19.23], [-8.04, -1.57, 19.37], [-10.05, -7.53, 19.91], [-8.04, -4.36, 20.48], [-10.05, -10.32, 21.02], [-10.05, -1.1, 21.17], [-8.04, -6.8, 21.76], [-10.05, -3.43, 22.4], [-8.05, -0.25, 23.73], [-8.06, -9.78, 24.25], [-8.04, -2.53, 25.04], [-10.03, -6.07, 25.03], [-8.03, -12.16, 25.63], [-10.04, -9.07, 26.0], [-10.03, -2.11, 26.84], [-8.06, -5.75, 26.84], [-10.06, -11.37, 27.44], [-8.01, -8.15, 27.9], [-6.03, -12.17, 6.66], [-16.08, -8.79, 7.22], [-4.01, -1.55, 7.97], [-6.04, -5.15, 7.92], [-16.09, -11.18, 8.51], [-6.04, -8.05, 9.1], [-6.02, -1.14, 9.71], [-4.02, -4.76, 9.7], [-6.03, -10.43, 10.4], [-4.02, -7.06, 10.99], [-6.03, -3.83, 12.31], [-4.02, -0.46, 12.95], [-6.03, -6.16, 13.55], [-16.09, -9.83, 13.69], [-4.02, -2.9, 14.23], [-16.09, -12.61, 14.8], [-4.02, -5.69, 15.34], [-6.03, -9.36, 15.48], [-6.03, -2.17, 16.08], [-6.03, -11.69, 16.72], [-4.02, -8.46, 17.99], [-6.03, -5.09, 18.63], [-16.09, -10.79, 19.23], [-4.02, -1.57, 19.37], [-6.03, -7.53, 19.91], [-4.02, -4.36, 20.48], [-6.03, -10.32, 21.02], [-6.03, -1.1, 21.17], [-4.02, -6.8, 21.76], [-6.03, -3.43, 22.4], [-4.01, -0.24, 23.73], [-16.01, -9.77, 24.26], [-4.02, -2.51, 25.04], [-6.04, -6.09, 25.1], [-16.06, -12.14, 25.62], [-5.96, -9.03, 26.18], [-6.04, -2.08, 26.81], [-4.01, -5.73, 26.83], [-6.02, -11.42, 27.49], [-4.05, -8.08, 28.02], [-10.38, -4.73, 53.82], [-12.07, -6.5, 53.81], [-2.66, -2.97, 53.81], [-10.39, -1.52, 52.04], [-13.4, -4.74, 52.0], [-14.92, -6.35, 50.27], [-11.88, -3.13, 50.27], [-10.38, -4.74, 48.81], [-13.4, -7.96, 48.81], [-11.89, -6.35, 47.33], [-2.84, -3.13, 47.33], [-10.38, -1.52, 45.6], [-13.4, -4.74, 45.6], [-14.9, -6.35, 43.86], [-11.89, -3.13, 43.86], [-10.38, -4.74, 42.38], [-13.4, -7.96, 42.38], [-11.89, -6.35, 40.91], [-2.84, -3.13, 40.91], [-10.38, -1.52, 39.17], [-13.4, -4.74, 39.17], [-14.9, -6.35, 37.43], [-11.89, -3.13, 37.43], [-10.38, -4.74, 35.96], [-13.4, -7.96, 35.96], [-11.89, -6.35, 34.52], [-2.82, -3.13, 34.49], [-10.41, -1.56, 32.74], [-13.34, -4.73, 32.73], [-2.93, -6.17, 30.98], [-11.7, -3.3, 30.86], [-13.24, -7.87, 30.4], [-4.35, -4.73, 53.82], [-6.04, -6.5, 53.81], [-8.69, -2.97, 53.81], [-4.35, -1.52, 52.04], [-7.37, -4.74, 52.0], [-8.89, -6.35, 50.27], [-5.84, -3.13, 50.27], [-4.35, -4.74, 48.81], [-7.36, -7.96, 48.81], [-5.86, -6.35, 47.33], [-8.87, -3.13, 47.33], [-4.35, -1.52, 45.6], [-7.36, -4.74, 45.6], [-8.87, -6.35, 43.86], [-5.86, -3.13, 43.86], [-4.35, -4.74, 42.38], [-7.36, -7.96, 42.38], [-5.86, -6.35, 40.91], [-8.87, -3.13, 40.91], [-4.35, -1.52, 39.17], [-7.36, -4.74, 39.17], [-8.87, -6.35, 37.43], [-5.86, -3.13, 37.43], [-4.35, -4.74, 35.96], [-7.36, -7.96, 35.96], [-5.85, -6.35, 34.51], [-8.87, -3.12, 34.5], [-4.35, -1.55, 32.73], [-7.34, -4.74, 32.76], [-9.11, -6.12, 31.08], [-5.71, -3.29, 30.9], [-7.45, -7.92, 30.56], [-16.41, -11.17, 53.82], [-12.07, -0.06, 53.81], [-8.69, -9.41, 53.81], [-4.35, -7.96, 52.04], [-7.37, -11.18, 52.0], [-8.89, -12.79, 50.27], [-5.84, -9.57, 50.27], [-16.41, -11.18, 48.81], [-1.33, -1.52, 48.81], [-17.92, -12.79, 47.33], [-8.87, -9.57, 47.33], [-4.35, -7.96, 45.6], [-7.36, -11.18, 45.6], [-8.87, -12.79, 43.86], [-5.86, -9.57, 43.86], [-16.41, -11.18, 42.38], [-1.33, -1.52, 42.38], [-17.92, -12.79, 40.91], [-8.87, -9.57, 40.91], [-4.35, -7.96, 39.17], [-7.36, -11.18, 39.17], [-8.87, -12.79, 37.43], [-5.86, -9.57, 37.43], [-16.41, -11.18, 35.96], [-1.33, -1.52, 35.96], [-17.93, -12.8, 34.49], [-8.87, -9.57, 34.52], [-4.29, -7.9, 32.74], [-7.38, -11.17, 32.76], [-9.03, -12.64, 30.95], [-5.73, -9.66, 31.06], [-1.32, -1.53, 30.83], [-10.38, -11.17, 53.82], [-6.04, -0.06, 53.81], [-14.72, -9.41, 53.81], [-10.39, -7.96, 52.04], [-13.4, -11.18, 52.0], [-14.92, -12.79, 50.27], [-11.88, -9.57, 50.27], [-10.38, -11.18, 48.81], [-7.36, -1.52, 48.81], [-11.89, -12.79, 47.33], [-14.9, -9.57, 47.33], [-10.38, -7.96, 45.6], [-13.4, -11.18, 45.6], [-14.9, -12.79, 43.86], [-11.89, -9.57, 43.86], [-10.38, -11.18, 42.38], [-7.36, -1.52, 42.38], [-11.89, -12.79, 40.91], [-14.9, -9.57, 40.91], [-10.38, -7.96, 39.17], [-13.4, -11.18, 39.17], [-14.9, -12.79, 37.43], [-11.89, -9.57, 37.43], [-10.38, -11.18, 35.96], [-7.36, -1.52, 35.96], [-11.89, -12.81, 34.49], [-14.92, -9.56, 34.51], [-10.41, -7.99, 32.76], [-13.45, -11.2, 32.77], [-15.14, -12.65, 30.96], [-11.74, -9.8, 31.06], [-7.41, -1.53, 30.88]], "relaxed_positions_A": [[-14.07, -12.17, 6.66], [-12.06, -8.79, 7.22], [-12.05, -1.55, 7.97], [-14.08, -5.15, 7.92], [-12.07, -11.18, 8.51], [-14.08, -8.05, 9.1], [-2.0, -1.14, 9.71], [-12.06, -4.76, 9.7], [-14.07, -10.43, 10.4], [-12.06, -7.06, 10.99], [-2.01, -3.83, 12.31], [-12.06, -0.46, 12.95], [-14.08, -6.16, 13.55], [-12.06, -9.83, 13.69], [-12.06, -2.9, 14.23], [-12.06, -12.61, 14.8], [-12.06, -5.69, 15.34], [-14.08, -9.36, 15.48], [-2.01, -2.17, 16.08], [-14.08, -11.69, 16.72], [-12.06, -8.46, 17.99], [-14.08, -5.09, 18.63], [-12.06, -10.79, 19.23], [-12.06, -1.57, 19.37], [-14.08, -7.53, 19.91], [-12.06, -4.36, 20.48], [-14.08, -10.32, 21.02], [-2.01, -1.1, 21.17], [-12.06, -6.8, 21.76], [-2.01, -3.43, 22.4], [-12.05, -0.21, 23.7], [-12.09, -9.72, 24.27], [-12.05, -2.51, 24.99], [-14.14, -6.22, 24.93], [-12.07, -12.15, 25.59], [-14.08, -8.99, 26.18], [-2.01, -2.03, 26.75], [-12.08, -5.62, 26.6], [-14.04, -11.4, 27.45], [-12.0, -7.79, 28.02], [-10.05, -12.17, 6.66], [-8.04, -8.79, 7.22], [-8.03, -1.55, 7.97], [-10.06, -5.15, 7.92], [-8.04, -11.18, 8.51], [-10.06, -8.05, 9.1], [-10.04, -1.14, 9.71], [-8.04, -4.76, 9.7], [-10.05, -10.43, 10.4], [-8.04, -7.06, 10.99], [-10.05, -3.83, 12.31], [-8.04, -0.46, 12.95], [-10.05, -6.16, 13.55], [-8.04, -9.83, 13.69], [-8.04, -2.9, 14.23], [-8.04, -12.61, 14.8], [-8.04, -5.69, 15.34], [-10.05, -9.36, 15.48], [-10.05, -2.17, 16.08], [-10.05, -11.69, 16.72], [-8.04, -8.46, 17.99], [-10.05, -5.09, 18.63], [-8.04, -10.79, 19.23], [-8.04, -1.57, 19.37], [-10.05, -7.53, 19.91], [-8.04, -4.36, 20.48], [-10.05, -10.32, 21.02], [-10.05, -1.1, 21.17], [-8.04, -6.8, 21.76], [-10.05, -3.43, 22.4], [-8.05, -0.23, 23.66], [-8.05, -9.76, 24.25], [-8.04, -2.52, 24.95], [-9.99, -6.18, 24.97], [-8.03, -12.18, 25.61], [-10.04, -9.08, 25.98], [-10.03, -2.04, 26.76], [-8.06, -5.82, 26.81], [-10.07, -11.41, 27.4], [-8.04, -8.19, 27.94], [-6.03, -12.17, 6.66], [-16.08, -8.79, 7.22], [-4.01, -1.55, 7.97], [-6.04, -5.15, 7.92], [-16.09, -11.18, 8.51], [-6.04, -8.05, 9.1], [-6.02, -1.14, 9.71], [-4.02, -4.76, 9.7], [-6.03, -10.43, 10.4], [-4.02, -7.06, 10.99], [-6.03, -3.83, 12.31], [-4.02, -0.46, 12.95], [-6.03, -6.16, 13.55], [-16.09, -9.83, 13.69], [-4.02, -2.9, 14.23], [-16.09, -12.61, 14.8], [-4.02, -5.69, 15.34], [-6.03, -9.36, 15.48], [-6.03, -2.17, 16.08], [-6.03, -11.69, 16.72], [-4.02, -8.46, 17.99], [-6.03, -5.09, 18.63], [-16.09, -10.79, 19.23], [-4.02, -1.57, 19.37], [-6.03, -7.53, 19.91], [-4.02, -4.36, 20.48], [-6.03, -10.32, 21.02], [-6.03, -1.1, 21.17], [-4.02, -6.8, 21.76], [-6.03, -3.43, 22.4], [-4.01, -0.23, 23.66], [-16.02, -9.73, 24.3], [-4.02, -2.52, 24.95], [-6.05, -6.23, 25.06], [-16.06, -12.15, 25.61], [-5.98, -9.05, 26.21], [-6.04, -2.03, 26.73], [-4.01, -5.79, 26.77], [-6.02, -11.46, 27.46], [-4.05, -8.1, 28.03], [-10.39, -4.72, 53.83], [-12.08, -6.48, 53.83], [-2.66, -2.95, 53.83], [-10.39, -1.5, 52.05], [-13.41, -4.72, 52.02], [-14.93, -6.34, 50.28], [-11.88, -3.11, 50.29], [-10.39, -4.72, 48.82], [-13.4, -7.94, 48.82], [-11.89, -6.33, 47.35], [-2.85, -3.11, 47.35], [-10.39, -1.5, 45.61], [-13.4, -4.72, 45.61], [-14.91, -6.33, 43.87], [-11.89, -3.11, 43.87], [-10.39, -4.72, 42.4], [-13.4, -7.94, 42.4], [-11.89, -6.33, 40.93], [-2.85, -3.11, 40.93], [-10.39, -1.5, 39.19], [-13.4, -4.72, 39.19], [-14.91, -6.33, 37.45], [-11.89, -3.11, 37.45], [-10.39, -4.72, 35.98], [-13.4, -7.94, 35.98], [-11.89, -6.34, 34.52], [-2.83, -3.11, 34.49], [-10.42, -1.55, 32.76], [-13.33, -4.7, 32.76], [-2.94, -6.13, 31.01], [-11.7, -3.29, 30.88], [-13.25, -7.83, 30.46], [-4.36, -4.72, 53.83], [-6.05, -6.48, 53.83], [-8.7, -2.95, 53.83], [-4.36, -1.5, 52.05], [-7.38, -4.72, 52.02], [-8.9, -6.34, 50.28], [-5.85, -3.11, 50.29], [-4.35, -4.72, 48.82], [-7.37, -7.94, 48.82], [-5.86, -6.33, 47.35], [-8.88, -3.11, 47.35], [-4.35, -1.5, 45.61], [-7.37, -4.72, 45.61], [-8.88, -6.33, 43.87], [-5.86, -3.11, 43.87], [-4.35, -4.72, 42.4], [-7.37, -7.94, 42.4], [-5.86, -6.33, 40.93], [-8.88, -3.11, 40.93], [-4.35, -1.5, 39.19], [-7.37, -4.72, 39.19], [-8.88, -6.33, 37.45], [-5.86, -3.11, 37.45], [-4.35, -4.72, 35.98], [-7.37, -7.94, 35.98], [-5.85, -6.34, 34.52], [-8.87, -3.1, 34.51], [-4.36, -1.52, 32.75], [-7.33, -4.71, 32.79], [-9.09, -6.09, 31.09], [-5.69, -3.28, 30.92], [-7.42, -7.88, 30.65], [-16.42, -11.16, 53.83], [-12.08, -0.04, 53.83], [-8.7, -9.39, 53.83], [-4.36, -7.94, 52.05], [-7.38, -11.16, 52.02], [-8.9, -12.78, 50.28], [-5.85, -9.55, 50.29], [-16.42, -11.16, 48.82], [-1.34, -1.5, 48.82], [-17.93, -12.77, 47.35], [-8.88, -9.55, 47.35], [-4.35, -7.94, 45.61], [-7.37, -11.16, 45.61], [-8.88, -12.77, 43.87], [-5.86, -9.55, 43.87], [-16.42, -11.16, 42.4], [-1.34, -1.5, 42.4], [-17.93, -12.77, 40.93], [-8.88, -9.55, 40.93], [-4.35, -7.94, 39.19], [-7.37, -11.16, 39.19], [-8.88, -12.77, 37.45], [-5.86, -9.55, 37.45], [-16.42, -11.16, 35.98], [-1.34, -1.5, 35.98], [-17.93, -12.79, 34.5], [-8.88, -9.55, 34.52], [-4.29, -7.89, 32.76], [-7.39, -11.17, 32.78], [-9.04, -12.62, 30.97], [-5.72, -9.66, 31.07], [-1.32, -1.51, 30.86], [-10.39, -11.16, 53.83], [-6.05, -0.04, 53.83], [-14.73, -9.39, 53.83], [-10.39, -7.94, 52.05], [-13.41, -11.16, 52.02], [-14.93, -12.78, 50.28], [-11.88, -9.55, 50.29], [-10.39, -11.16, 48.82], [-7.37, -1.5, 48.82], [-11.89, -12.77, 47.35], [-14.91, -9.55, 47.35], [-10.39, -7.94, 45.61], [-13.4, -11.16, 45.61], [-14.91, -12.77, 43.87], [-11.89, -9.55, 43.87], [-10.39, -11.16, 42.4], [-7.37, -1.5, 42.4], [-11.89, -12.77, 40.93], [-14.91, -9.55, 40.93], [-10.39, -7.94, 39.19], [-13.4, -11.16, 39.19], [-14.91, -12.77, 37.45], [-11.89, -9.55, 37.45], [-10.39, -11.16, 35.98], [-7.37, -1.5, 35.98], [-11.9, -12.79, 34.5], [-14.91, -9.54, 34.52], [-10.41, -7.96, 32.77], [-13.47, -11.19, 32.78], [-15.14, -12.64, 30.97], [-11.75, -9.78, 31.06], [-7.4, -1.52, 30.91]], "largest_force_eV_per_A": 0.024}, "notes_on_the_results": {"known_limit": "Our DFT code often warns that a k-mesh, which is shifted off Γ, lacks the crystal's symmetry. For 107 bulk crystals with that warning, the HSE06 gaps were within 0.1 eV of VASP's. Its effect on the slabs is untested. ", "warnings": ["CdZnTe₂'s bare levels, and so the dipole, are those of its partly filled plane, and may be far from a real surface's. So may the line-up, where the crystals hardly bond.", "The joined cell has rearranged, moving an atom of Zn in CdZnTe₂ by 1.4 Å, and another search could end elsewhere.", "Alone, the slab of CdZnTe₂ has rearranged, moving an atom of Zn by 1.4 Å, much as in the joined cell. Its bare levels are that slab's, and the work is measured against it."]}, "run_times": ["structure search with the learned potential PET-MAD and D3 (248 atoms): 453 s on 16 vCPUs (AMD EPYC).", "r²SCAN+rVV10 potentials and edges of a bulk crystal in our DFT code, 2 runs (4 to 10 atoms): 5 to 6 s each on 16 vCPUs (AMD EPYC).", "HSE06 band edges of a bulk crystal in our DFT code, 2 runs (4 to 10 atoms): 8 to 19 s each on 16 vCPUs (AMD EPYC).", "r²SCAN+rVV10 relaxation of a slab in our DFT code (248 atoms): 682 s on 60 vCPUs (Intel Xeon).", "r²SCAN+rVV10 single point of a slab in our DFT code (248 atoms): 384 s on 60 vCPUs (Intel Xeon).", "r²SCAN+rVV10 relaxation of a slab in our DFT code, 2 runs (120 to 128 atoms): 306 to 480 s each on 16 vCPUs (AMD EPYC, Intel Xeon).", "r²SCAN+rVV10 single point of a slab in our DFT code, 2 runs (120 to 128 atoms): 149 to 245 s each on 16 vCPUs (Intel Xeon).", "r²SCAN+rVV10 relaxation of a slab in our DFT code, with no result as it stopped with an error, 2 runs: 318 to 348 s each on 16 vCPUs (Intel Xeon).", "r²SCAN+rVV10 single point of a slab in our DFT code, with no result as it stopped with an error, 2 runs: 432 to 447 s each on 16 vCPUs (Intel Xeon)."]}